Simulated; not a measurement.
{"material": "F-43m InP(110) on I-42d CuGaS₂(110)", "family": "junctions of semiconductors and insulators", "design": {"substrate": "CuGaS2", "film": "InP", "fit": 1}, "method": "One abrupt interface between two stoichiometric slabs in vacuum, at 0 K, with the film strained to the substrate. Indices are on the axes of each space group's standard setting. Each crystal was relaxed beforehand in r²SCAN+rVV10 in VASP. The learned potential PET-MAD ranked its faces and endings, and with D3 chose the arrangement, and but for magnetic metals and some other magnets set the film's thinning and inner displacements and each slab's far face, which DFT holds as they are. r²SCAN+rVV10 in our DFT code (PAW, 480 eV, dipole correction) relaxed up to 6 Å on each side of the interface, and the same atoms of each slab alone, for up to three pairs of endings. The values are those of the pair with the highest work of separation less the cost of its two cuts, which is the potential's. Band edges are those of the unstrained bulk crystals in HSE06, plus any spin–orbit shift from r²SCAN in VASP, lined up by the atoms' potentials in each slab's middle, and followed to the interface along any field there.", "check_against_measurements": {"summary": "The valence offsets were compared with published measurements on 103 pairs, whatever face was measured, and the conduction offsets on 40, many of them derived from measured gaps. They were 0.91 and 0.93 eV off (root mean square). Half of the valence offsets were within 0.38 eV, but 19 missed by over 1 eV, and the worst by 3.9 eV. Sorted afterwards, those with a face that is said to be made neutral by a partly filled plane, or with a warning of a field, did no better than predicting no change, and those with a gap of over 6 eV were about 1.2 eV off. The work and the dipole are unchecked. About a fifth of the library was added after this comparison: most of its magnets, ordered alloys and semimetals, every crystal of over 24 atoms, and those with Pr, Nd or a noble gas.", "properties": {"valence offset": {"bar": "missed, with a mean error in a change of 0.92 eV, against a bar of 0.35 and 1.76 for predicting no change", "least_change_taken_as_resolved": "0.95 eV"}, "conduction offset": {"bar": "missed, with a mean error in a change of 0.70 eV, against a bar of 0.35 and 1.42 for predicting no change", "least_change_taken_as_resolved": "0.95 eV"}}}, "known_limit": "Our DFT code often warns that a k-mesh, which is shifted off Γ, lacks the crystal's symmetry. For 107 bulk crystals with that warning, the HSE06 gaps were within 0.1 eV of VASP's. Its effect on the slabs is untested.", "warnings": ["Nothing tests whether the two crystals would react, or whether this interface could be grown. Other faces, endings or oxygen contents can give very different values."], "substrate": {"formula": "CuGaS2", "space_group": "I-42d", "lattice_lengths_A": [5.306, 5.306, 10.462], "face": "(110)", "cells_in_the_ending": 1, "outer_planes_before_relaxing": "CuGaS₂, CuGaS₂ at 1.9 Å", "hse06_gap_eV": 2.18, "r2scan_rvv10_gap_without_spin_orbit_coupling_eV": 1.28, "spin_orbit_coupling_included": true, "bare_ionisation_energy_eV": 6.03, "bare_electron_affinity_eV": 3.84}, "film": {"formula": "InP", "space_group": "F-43m", "lattice_lengths_A": [5.886, 5.886, 5.886], "face": "(110)", "cells_in_the_ending": 1, "outer_planes_before_relaxing": "InP, InP at 2.1 Å", "note": "The lattice lengths are the unstrained crystal's, and the bare levels the strained film's.", "hse06_gap_eV": 1.38, "r2scan_rvv10_gap_without_spin_orbit_coupling_eV": 1.06, "spin_orbit_coupling_included": true, "bare_ionisation_energy_eV": 5.7, "bare_electron_affinity_eV": 4.32}, "fit": "3 cells of InP(110) on 2 of CuGaS₂(110), with [1-1-2] along [1-10], in 78.5 Å² and 162 atoms; the film is strained by +4.1% and +2.6% in the plane and −2.1% along its normal", "values": {"valence_offset_eV": 0.14, "conduction_offset_eV": -0.66, "work_of_separation_J_per_m2": 0.62, "shortest_distance_across_A": 2.19, "interface_dipole_eV": -0.19, "alignment": "between types I and II, as the two valence edges are nearly level"}, "standard_errors": {}, "definitions": {"valence_offset_eV": "The film's valence edge less the substrate's.", "conduction_offset_eV": "The film's conduction edge less the substrate's.", "work_of_separation_J_per_m2": "The energy to part the interface into two relaxed slabs, with the film still strained.", "shortest_distance_across_A": "The shortest distance between an atom of the substrate and one of the film.", "interface_dipole_eV": "How far joining raises the film's levels against the substrate's, from where a common vacuum level puts them."}, "search": ["the learned potential PET-MAD, with D3's dispersion, relaxed 32 placings, and has a work of separation of 0.68 J/m² for this one", "CuGaS₂ ends, before relaxing and in one cell of its face, in CuGaS₂, CuGaS₂ at 1.9 Å", "InP ends, before relaxing and in one cell of its face, in InP, InP at 2.1 Å"], "other_endings": [], "bonding": "shortest distance across 2.19 Å (P–S, the film's atom first); contacts within 1.17 times their covalent radii and 0.7 Å of both atoms' shortest: P–S 1.3 per nm² at 2.19 Å, P–Ga 2.5 per nm² at 2.34 Å, In–Cu 2.5 per nm² at 2.54–2.72 Å, In–S 1.3 per nm² at 2.55 Å", "structure": {"cell_A": [[4.373, 6.097, 0.0], [-8.502, 6.097, 0.0], [0.0, 0.0, 57.6]], "symbols": "S Cu Ga S S Cu Ga S S Cu Ga S S Cu Ga S S Cu Ga S S Cu Ga S S Cu Ga S S Cu Ga S S Cu Ga S S Cu Ga S S Cu Ga S S Cu Ga S S Cu Ga S S Cu Ga S S Cu Ga S S Cu Ga S S Cu Ga S S Cu Ga S S Cu Ga S S Cu Ga S S Cu Ga S S Cu Ga S S Cu Ga S S Cu Ga S In P In P In P In P In P In P In P In P In P In P In P In P In P In P In P In P In P In P In P In P In P In P In P In P In P In P In P In P In P In P In P In P In P", "substrate_atoms": 96, "positions_from_the_learned_potential_A": [[-1.05, 5.41, 7.38], [-1.37, 3.24, 7.91], [-5.57, 6.47, 7.91], [-5.25, 8.43, 7.06], [0.09, 2.28, 9.29], [-6.15, 8.97, 9.08], [-2.13, 6.09, 9.26], [2.2, 5.25, 9.26], [-5.24, 8.38, 11.13], [-5.29, 6.09, 11.12], [-1.01, 3.06, 11.14], [-1.02, 5.35, 11.14], [2.22, 5.34, 13.01], [0.0, 0.0, 13.01], [2.19, 3.05, 13.01], [0.03, 2.29, 13.01], [-1.0, 5.33, 14.89], [-1.03, 3.05, 14.89], [-5.28, 6.1, 14.89], [-5.25, 8.39, 14.89], [0.03, 2.29, 16.76], [2.19, 3.05, 16.76], [0.0, 0.0, 16.76], [2.22, 5.33, 16.77], [-5.25, 8.38, 18.64], [-5.28, 6.1, 18.64], [-1.03, 3.05, 18.64], [-1.0, 5.34, 18.64], [2.22, 5.34, 20.51], [0.0, 0.0, 20.52], [2.19, 3.05, 20.52], [0.03, 2.29, 20.52], [-1.0, 5.33, 22.39], [-3.1, 9.15, 22.39], [-5.28, 6.1, 22.39], [-5.25, 8.39, 22.39], [-0.04, 2.32, 24.33], [2.12, 3.05, 24.22], [-0.02, 0.04, 24.23], [2.21, 5.34, 24.28], [-5.34, 8.37, 26.12], [-5.08, 6.08, 26.25], [-3.23, 9.19, 25.88], [-0.96, 5.33, 26.15], [2.37, 5.3, 28.07], [-8.41, 6.12, 27.75], [-5.88, 9.13, 28.25], [0.18, 2.31, 28.1], [-7.49, 5.41, 7.38], [-3.43, 9.33, 7.91], [0.86, 6.47, 7.91], [-3.19, 2.34, 7.06], [-1.98, 8.38, 9.29], [0.29, 8.97, 9.08], [4.31, 6.09, 9.26], [-4.24, 5.25, 9.26], [-3.17, 2.29, 11.13], [1.14, 6.09, 11.12], [-3.08, 9.16, 11.14], [-3.08, 11.44, 11.14], [-4.22, 5.34, 13.01], [-2.06, 6.1, 13.01], [-4.25, 3.05, 13.01], [-2.04, 8.38, 13.01], [-3.07, 11.43, 14.89], [-3.1, 9.15, 14.89], [1.15, 6.1, 14.89], [-3.19, 2.29, 14.89], [-2.03, 8.39, 16.76], [-4.25, 3.05, 16.76], [-2.06, 6.1, 16.76], [-4.22, 5.33, 16.77], [1.18, 8.38, 18.64], [1.15, 6.1, 18.64], [-3.1, 9.15, 18.64], [-7.44, 5.34, 18.64], [-4.22, 5.34, 20.51], [-2.06, 6.1, 20.52], [-4.25, 3.05, 20.52], [-2.04, 8.38, 20.52], [-3.07, 11.43, 22.39], [-1.03, 3.05, 22.39], [1.15, 6.1, 22.39], [-3.19, 2.29, 22.39], [-1.98, 8.37, 24.18], [-4.18, 3.01, 24.34], [-2.05, 6.09, 24.25], [-4.19, 5.31, 24.27], [1.13, 8.32, 26.29], [1.24, 6.04, 26.23], [-1.13, 3.05, 26.23], [-7.32, 5.35, 25.99], [-4.34, 5.21, 28.23], [-2.55, 6.22, 27.43], [-0.11, 9.05, 28.13], [-2.29, 8.45, 27.75], [-2.59, 6.99, 49.9], [-0.44, 8.2, 50.54], [-4.79, 3.55, 48.4], [-2.63, 5.01, 48.33], [-2.61, 6.59, 46.27], [-0.45, 8.08, 46.32], [-4.8, 3.53, 44.27], [-2.64, 5.01, 44.27], [-2.61, 6.58, 42.23], [-0.45, 8.06, 42.23], [-4.8, 3.53, 40.19], [-2.64, 5.01, 40.19], [-2.61, 6.58, 38.16], [-0.45, 8.06, 38.16], [-4.8, 3.53, 36.12], [-2.64, 5.01, 36.12], [-2.6, 6.59, 34.11], [-0.43, 8.04, 34.11], [-4.71, 3.5, 32.09], [-2.66, 5.09, 32.0], [-2.77, 6.82, 30.09], [-0.28, 7.91, 30.16], [-6.88, 6.99, 49.9], [-4.73, 8.2, 50.54], [-4.71, 9.64, 48.4], [-6.92, 5.01, 48.33], [-6.9, 6.59, 46.27], [-4.74, 8.08, 46.32], [-4.71, 9.63, 44.27], [-6.93, 5.01, 44.27], [-6.9, 6.58, 42.23], [-4.74, 8.06, 42.23], [-4.71, 9.63, 40.19], [-6.93, 5.01, 40.19], [-6.9, 6.58, 38.16], [-4.74, 8.06, 38.16], [-4.71, 9.63, 36.12], [-6.93, 5.01, 36.12], [-6.91, 6.56, 34.07], [-4.75, 8.01, 34.12], [-4.74, 9.6, 32.14], [-2.53, 10.94, 32.12], [-6.89, 6.06, 29.88], [-5.08, 8.03, 30.15], [1.7, 6.99, 49.9], [-0.52, 2.1, 50.54], [-0.5, 3.55, 48.4], [1.66, 5.01, 48.33], [1.69, 6.59, 46.27], [-0.53, 1.99, 46.32], [-0.5, 3.53, 44.27], [1.65, 5.01, 44.27], [1.68, 6.58, 42.23], [-0.53, 1.96, 42.23], [-0.5, 3.53, 40.19], [1.65, 5.01, 40.19], [1.68, 6.58, 38.16], [-0.53, 1.96, 38.16], [-0.5, 3.53, 36.12], [1.65, 5.01, 36.12], [1.71, 6.63, 34.15], [-0.52, 2.0, 34.01], [-0.51, 3.69, 32.03], [1.69, 5.01, 32.17], [1.87, 6.58, 30.22], [-0.36, 1.9, 30.21]], "relaxed_positions_A": [[-1.05, 5.41, 7.38], [-1.37, 3.24, 7.91], [-5.57, 6.47, 7.91], [-5.25, 8.43, 7.06], [0.09, 2.28, 9.29], [-6.15, 8.97, 9.08], [-2.13, 6.09, 9.26], [2.2, 5.25, 9.26], [-5.24, 8.38, 11.13], [-5.29, 6.09, 11.12], [-1.01, 3.06, 11.14], [-1.02, 5.35, 11.14], [2.22, 5.34, 13.01], [0.0, 0.0, 13.01], [2.19, 3.05, 13.01], [0.03, 2.29, 13.01], [-1.0, 5.33, 14.89], [-1.03, 3.05, 14.89], [-5.28, 6.1, 14.89], [-5.25, 8.39, 14.89], [0.03, 2.29, 16.76], [2.19, 3.05, 16.76], [0.0, 0.0, 16.76], [2.22, 5.33, 16.77], [-5.25, 8.38, 18.64], [-5.28, 6.1, 18.64], [-1.03, 3.05, 18.64], [-1.0, 5.34, 18.64], [2.22, 5.34, 20.51], [0.0, 0.0, 20.52], [2.19, 3.05, 20.52], [0.03, 2.29, 20.52], [-1.0, 5.33, 22.39], [-3.1, 9.15, 22.39], [-5.28, 6.1, 22.39], [-5.25, 8.39, 22.39], [-0.04, 2.33, 24.34], [2.12, 3.05, 24.25], [-0.01, 0.06, 24.23], [2.22, 5.33, 24.27], [-5.34, 8.37, 26.14], [-5.1, 6.07, 26.28], [-3.23, 9.2, 25.89], [-0.97, 5.33, 26.15], [2.32, 5.29, 28.05], [-8.42, 6.04, 27.8], [-5.9, 9.13, 28.28], [0.17, 2.27, 28.12], [-7.49, 5.41, 7.38], [-3.43, 9.33, 7.91], [0.86, 6.47, 7.91], [-3.19, 2.34, 7.06], [-1.98, 8.38, 9.29], [0.29, 8.97, 9.08], [4.31, 6.09, 9.26], [-4.24, 5.25, 9.26], [-3.17, 2.29, 11.13], [1.14, 6.09, 11.12], [-3.08, 9.16, 11.14], [-3.08, 11.44, 11.14], [-4.22, 5.34, 13.01], [-2.06, 6.1, 13.01], [-4.25, 3.05, 13.01], [-2.04, 8.38, 13.01], [-3.07, 11.43, 14.89], [-3.1, 9.15, 14.89], [1.15, 6.1, 14.89], [-3.19, 2.29, 14.89], [-2.03, 8.39, 16.76], [-4.25, 3.05, 16.76], [-2.06, 6.1, 16.76], [-4.22, 5.33, 16.77], [1.18, 8.38, 18.64], [1.15, 6.1, 18.64], [-3.1, 9.15, 18.64], [-7.44, 5.34, 18.64], [-4.22, 5.34, 20.51], [-2.06, 6.1, 20.52], [-4.25, 3.05, 20.52], [-2.04, 8.38, 20.52], [-3.07, 11.43, 22.39], [-1.03, 3.05, 22.39], [1.15, 6.1, 22.39], [-3.19, 2.29, 22.39], [-1.99, 8.37, 24.18], [-4.2, 3.03, 24.35], [-2.05, 6.09, 24.25], [-4.2, 5.32, 24.28], [1.14, 8.32, 26.29], [1.21, 6.04, 26.2], [-1.13, 3.04, 26.27], [-7.33, 5.35, 25.99], [-4.3, 5.21, 28.24], [-2.54, 6.24, 27.46], [-0.08, 9.04, 28.14], [-2.26, 8.46, 27.75], [-2.57, 7.0, 49.94], [-0.42, 8.2, 50.58], [-4.77, 3.55, 48.44], [-2.61, 5.01, 48.37], [-2.58, 6.6, 46.31], [-0.43, 8.09, 46.36], [-4.77, 3.54, 44.3], [-2.62, 5.02, 44.3], [-2.59, 6.58, 42.27], [-0.43, 8.06, 42.27], [-4.77, 3.54, 40.23], [-2.62, 5.02, 40.23], [-2.59, 6.58, 38.19], [-0.43, 8.06, 38.19], [-4.77, 3.54, 36.16], [-2.62, 5.02, 36.16], [-2.59, 6.6, 34.14], [-0.41, 8.04, 34.15], [-4.71, 3.51, 32.13], [-2.67, 5.13, 32.03], [-2.8, 6.86, 30.09], [-0.28, 7.9, 30.18], [-6.86, 7.0, 49.94], [-4.71, 8.2, 50.58], [-4.69, 9.65, 48.44], [-6.9, 5.01, 48.37], [-6.88, 6.6, 46.31], [-4.72, 8.09, 46.36], [-4.69, 9.63, 44.3], [-6.91, 5.02, 44.3], [-6.88, 6.58, 42.27], [-4.72, 8.06, 42.27], [-4.69, 9.63, 40.23], [-6.91, 5.02, 40.23], [-6.88, 6.58, 38.19], [-4.72, 8.06, 38.19], [-4.69, 9.63, 36.16], [-6.91, 5.02, 36.16], [-6.9, 6.56, 34.09], [-4.74, 8.02, 34.16], [-4.72, 9.59, 32.15], [-2.52, 10.95, 32.18], [-6.9, 5.91, 29.83], [-5.12, 8.01, 30.18], [1.72, 7.0, 49.94], [-0.5, 2.11, 50.58], [-0.48, 3.55, 48.44], [1.68, 5.01, 48.37], [1.71, 6.6, 46.31], [-0.51, 1.99, 46.36], [-0.48, 3.54, 44.3], [1.68, 5.02, 44.3], [1.7, 6.58, 42.27], [-0.51, 1.97, 42.27], [-0.48, 3.54, 40.23], [1.68, 5.02, 40.23], [1.7, 6.58, 38.19], [-0.51, 1.97, 38.19], [-0.48, 3.54, 36.16], [1.68, 5.02, 36.16], [1.74, 6.63, 34.17], [-0.5, 2.03, 34.03], [-0.51, 3.72, 32.01], [1.72, 5.01, 32.19], [1.88, 6.56, 30.22], [-0.37, 1.91, 30.21]], "largest_force_eV_per_A": 0.066}, "run_times": ["structure search with the learned potential PET-MAD and D3 (162 atoms): 315 s on 16 vCPUs (AMD EPYC).", "r²SCAN+rVV10 potentials and edges of a bulk crystal in our DFT code, 2 runs (2 to 8 atoms): 7 to 13 s each on 16 vCPUs (AMD EPYC, Intel Xeon).", "HSE06 band edges of a bulk crystal in our DFT code, 2 runs (2 to 8 atoms): 11 to 19 s each on 16 vCPUs (AMD EPYC, Intel Xeon).", "r²SCAN+rVV10 relaxation of a slab in our DFT code, 3 runs (66 to 162 atoms): 60 to 461 s each on 16 vCPUs (AMD EPYC, Intel Xeon).", "r²SCAN+rVV10 single point of a slab in our DFT code, 3 runs (66 to 162 atoms): 54 to 360 s each on 16 vCPUs (AMD EPYC, Intel Xeon)."]}